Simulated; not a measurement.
{"series": "Substitutional Al at the ⟨100⟩ edge dislocation in bcc elements", "what_changes": "the host", "about": "These values are gathered from the members' own records, and the series may have further members that aren't given here. A pair of members is compared in the methods that have both. The methods disagree on it if two put it in opposite orders, each by more than any stated margin, and it's otherwise too close to tell if one is within that margin. Signs are counted likewise. A percentage is null where the mean size is within the margin. Agreement between methods doesn't show that they're right.", "quantities": [{"quantity": "the binding energy at the best place found, in eV (positive for attraction)", "methods_and_checks": ["Plane-wave PAW DFT, on periodic arrays of dislocations 1 to 4 nm apart. PBEsol relaxed the structures, or RPBE those of Fe, Co and Ni, and the other methods are single points. This kind of calculation narrowly missed its check against measurements. r²SCAN gave 9 of 13 bindings within a factor of 1.5 (median error 18%), while H in Al, N in Fe, O in Ta and Ag in Al were 36 to 70% too weak. Differences between like cases had 13 of 16 signs right, but a median error of 53%, where 50% was allowed. That covers only the hosts Al, Fe, Ni, Cu, Ag, Ta and W."], "members": [{"member": "Mo", "PBEsol": 0.8, "r²SCAN": 0.87, "RPBE": 0.79}, {"member": "Ta", "PBEsol": 1.23, "r²SCAN": 1.31, "RPBE": 1.21}, {"member": "W", "PBEsol": 1.25, "r²SCAN": 1.33, "RPBE": 1.21}], "agreement": {"margin": 0.03, "all methods": {"on_each_member's_sign": {"agree": 3, "disagree": 0}, "on_each_pair's_order": {"agree": 2, "disagree": 0, "too_close_to_tell": 1}}, "r²SCAN against PBEsol": {"on_each_member's_sign": {"agree": 3, "disagree": 0}, "on_each_pair's_order": {"agree": 2, "disagree": 0, "too_close_to_tell": 1}, "mean_difference": 0.0767, "mean_absolute_difference_as_percent_of_the_mean_size": 7.0, "mean_absolute_difference_in_changes_between_members_as_percent_of_their_mean_size": 2.2}, "RPBE against PBEsol": {"on_each_member's_sign": {"agree": 3, "disagree": 0}, "on_each_pair's_order": {"agree": 2, "disagree": 0, "too_close_to_tell": 1}, "mean_difference": -0.0233, "mean_absolute_difference_as_percent_of_the_mean_size": 2.1, "mean_absolute_difference_in_changes_between_members_as_percent_of_their_mean_size": 6.7}}}]}